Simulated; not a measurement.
{"material": "R-3m B₆As(10-11) on Fm-3m RbI(100)", "family": "junctions of semiconductors and insulators", "design": {"substrate": "RbI", "film": "B6As", "fit": 1}, "method": "One abrupt interface between two stoichiometric slabs in vacuum, at 0 K, with the film strained to the substrate. Indices are on the axes of each space group's standard setting. Each crystal was relaxed beforehand in r²SCAN+rVV10 in VASP. The learned potential PET-MAD ranked its faces and endings, and with D3 chose the arrangement, and but for magnetic metals and some other magnets set the film's thinning and inner displacements and each slab's far face, which DFT holds as they are. r²SCAN+rVV10 in our DFT code (PAW, 480 eV, dipole correction) relaxed up to 6 Å on each side of the interface, and the same atoms of each slab alone, for up to three pairs of endings. The values are those of the pair with the highest work of separation less the cost of its two cuts, which is the potential's less what the bare slabs gain in DFT. Band edges are those of the unstrained bulk crystals in HSE06, plus any spin–orbit shift from r²SCAN in VASP, lined up by the atoms' potentials in each slab's middle, and followed to the interface along any field there.", "check_against_measurements": {"summary": "The valence offsets were compared with published measurements on 103 pairs, whatever face was measured, and the conduction offsets on 40, many of them derived from measured gaps. They were 0.91 and 0.93 eV off (root mean square). Half of the valence offsets were within 0.38 eV, but 19 missed by over 1 eV, and the worst by 3.9 eV. Sorted afterwards, those with a face that is said to be made neutral by a partly filled plane, or with a warning of a field, did no better than predicting no change, and those with a gap of over 6 eV were about 1.2 eV off. The work and the dipole are unchecked. About a fifth of the library was added after this comparison: most of its magnets, ordered alloys and semimetals, every crystal of over 24 atoms, and those with Pr, Nd or a noble gas.", "properties": {"valence offset": {"bar": "missed, with a mean error in a change of 0.92 eV, against a bar of 0.35 and 1.76 for predicting no change", "least_change_taken_as_resolved": "0.95 eV"}, "conduction offset": {"bar": "missed, with a mean error in a change of 0.70 eV, against a bar of 0.35 and 1.42 for predicting no change", "least_change_taken_as_resolved": "0.95 eV"}}}, "known_limit": "Our DFT code often warns that a k-mesh, which is shifted off Γ, lacks the crystal's symmetry. For 107 bulk crystals with that warning, the HSE06 gaps were within 0.1 eV of VASP's. Its effect on the slabs is untested.", "warnings": ["Nothing tests how far the two crystals would react in time, or whether this interface could be grown. Other faces, endings or oxygen contents can give very different values."], "caution": "Some of these results are doubtful; see the notes after them.", "substrate": {"formula": "RbI", "space_group": "Fm-3m", "lattice_lengths_A": [7.315, 7.315, 7.315], "face": "(100)", "cells_in_the_ending": 1, "outer_planes_before_relaxing": "RbI, RbI at 3.7 Å", "on_the_relaxed_bare_face": "each element's outermost atom lies at a depth of 0.0 Å for I and 0.0 Å for Rb", "hse06_gap_eV": 4.61, "r2scan_rvv10_gap_without_spin_orbit_coupling_eV": 4.42, "spin_orbit_coupling_included": true, "bare_ionisation_energy_eV": 5.89, "bare_electron_affinity_eV": 1.29}, "film": {"formula": "B6As", "space_group": "R-3m", "lattice_lengths_A": [6.13, 6.13, 11.879], "face": "(10-11)", "cells_in_the_ending": 1, "outer_planes_before_relaxing": "As, B₂ at 0.5 Å, B₂ at 1.1 Å, B₄ at 1.9 Å", "on_the_relaxed_bare_face": "each element's outermost atom lies at a depth of 0.0 Å for As and 0.8 Å for B", "note": "The lattice lengths are the unstrained crystal's, and the bare levels the strained film's.", "hse06_gap_eV": 3.39, "r2scan_rvv10_gap_without_spin_orbit_coupling_eV": 2.84, "spin_orbit_coupling_included": true, "bare_ionisation_energy_eV": 7.26, "bare_electron_affinity_eV": 3.87}, "fit": "3 cells of B₆As(10-11) on 3 of RbI(100), with [1-10-1] along [011], in 80.3 Å² and 198 atoms; the film is strained by +3.3% and −2.6% in the plane and −0.1% along its normal", "values": {"valence_offset_eV": 0.59, "conduction_offset_eV": -0.62, "work_of_separation_J_per_m2": 0.49, "shortest_distance_across_A": 2.27, "interface_dipole_eV": 1.96, "alignment": "straddling (type I), with the lower conduction edge in B₆As and the higher valence edge in B₆As"}, "standard_errors": {}, "definitions": {"valence_offset_eV": "The film's valence edge less the substrate's.", "conduction_offset_eV": "The film's conduction edge less the substrate's.", "work_of_separation_J_per_m2": "The energy to part the interface into two relaxed slabs, with the film still strained.", "shortest_distance_across_A": "The shortest distance between an atom of the substrate and one of the film.", "interface_dipole_eV": "How far joining raises the film's levels against the substrate's, from where a common vacuum level puts them."}, "search": ["the learned potential PET-MAD, with D3's dispersion, relaxed 32 placings, and has a work of separation of 0.48 J/m² for this one", "RbI ends, before relaxing and in one cell of its face, in RbI, RbI at 3.7 Å", "B₆As ends, before relaxing and in one cell of its face, in As, B₂ at 0.5 Å, B₂ at 1.1 Å, B₄ at 1.9 Å"], "other_endings": [], "bonding": "shortest distance across 2.27 Å (B–I, the film's atom first); contacts within 1.17 times their covalent radii and 0.7 Å of both atoms' shortest: B–I 1.2 per nm² at 2.27 Å, As–Rb 5.0 per nm² at 3.33–3.63 Å", "structure": {"cell_A": [[5.173, 0.0, 0.0], [0.0, 15.518, 0.0], [0.0, 0.0, 50.4]], "symbols": "Rb I Rb I Rb I Rb I Rb I Rb I Rb I Rb I Rb I Rb I Rb I Rb I Rb I Rb I Rb I As B B B B B B B B B B B B As As B B B B B B B B B B B B As As B B B B B B B B B B B B As As B B B B B B B B B B B B As As B B B B B B B B B B B B As As B B B B B B B B B B B B As As B B B B B B B B B B B B As As B B B B B B B B B B B B As As B B B B B B B B B B B B As As B B B B B B B B B B B B As As B B B B B B B B B B B B As As B B B B B B B B B B B B As", "substrate_atoms": 30, "positions_from_the_learned_potential_A": [[0.0, 0.0, 6.92], [2.59, 2.59, 6.9], [2.6, 2.6, 10.56], [5.17, 0.0, 10.57], [0.0, 0.0, 14.23], [2.59, 2.59, 14.23], [2.59, 2.57, 17.83], [0.01, 15.41, 17.94], [0.04, 0.31, 21.59], [2.61, 2.6, 21.35], [0.0, 5.18, 6.92], [2.59, 7.76, 6.9], [2.6, 7.77, 10.56], [5.17, 5.17, 10.57], [0.0, 5.17, 14.23], [2.59, 7.76, 14.23], [2.58, 7.74, 17.93], [5.17, 5.15, 17.8], [5.15, 5.12, 21.48], [2.56, 7.65, 21.5], [0.0, 10.35, 6.92], [2.59, 12.94, 6.9], [2.6, 12.94, 10.56], [5.17, 10.35, 10.57], [0.0, 10.35, 14.23], [2.59, 12.93, 14.23], [2.59, 12.86, 17.81], [5.17, 10.37, 18.12], [5.11, 10.11, 22.24], [3.16, 13.4, 23.37], [4.5, 0.9, 43.5], [1.96, 2.84, 42.68], [0.6, 3.81, 42.59], [0.41, 2.13, 42.25], [2.1, 4.56, 42.26], [3.03, 3.28, 41.38], [1.91, 1.6, 41.39], [4.7, 3.44, 41.29], [0.59, 5.03, 41.32], [2.07, 4.49, 40.49], [0.47, 2.17, 40.48], [2.02, 2.79, 40.02], [0.59, 3.83, 39.8], [4.7, 0.76, 39.43], [2.96, 2.06, 38.43], [0.19, 4.15, 38.09], [3.92, 5.2, 37.85], [3.88, 3.52, 37.38], [2.02, 0.61, 37.38], [1.26, 4.54, 36.59], [0.2, 2.96, 36.59], [2.95, 4.74, 36.44], [0.57, 1.15, 36.45], [2.06, 0.59, 35.65], [3.92, 3.5, 35.65], [0.29, 4.08, 35.19], [4.02, 5.13, 34.94], [2.97, 2.05, 34.61], [1.24, 3.35, 33.59], [0.19, 0.27, 33.25], [3.92, 1.32, 33.01], [2.16, 4.81, 32.54], [0.29, 1.91, 32.54], [1.26, 0.66, 31.75], [3.64, 4.25, 31.74], [2.95, 0.86, 31.6], [4.01, 2.45, 31.61], [0.33, 1.89, 30.81], [2.19, 4.79, 30.81], [0.29, 0.21, 30.35], [4.02, 1.25, 30.1], [1.28, 3.33, 29.8], [4.73, 4.62, 28.78], [3.63, 1.56, 28.42], [2.26, 2.63, 28.22], [2.14, 0.94, 27.72], [3.8, 3.2, 27.72], [4.7, 1.92, 26.97], [3.56, 0.32, 26.9], [1.22, 2.16, 26.88], [2.43, 3.84, 26.85], [3.88, 3.13, 25.9], [2.11, 0.98, 25.9], [3.87, 1.34, 25.55], [2.1, 2.78, 25.51], [0.18, 4.13, 24.79], [1.05, 11.24, 43.5], [3.68, 13.18, 42.68], [2.33, 14.16, 42.59], [2.13, 12.48, 42.25], [3.83, 14.9, 42.26], [4.76, 13.63, 41.38], [3.63, 11.94, 41.39], [1.25, 13.78, 41.29], [2.32, 15.38, 41.32], [3.8, 14.84, 40.49], [2.2, 12.51, 40.48], [3.74, 13.13, 40.02], [2.31, 14.17, 39.8], [1.25, 11.11, 39.43], [4.69, 12.4, 38.43], [1.92, 14.49, 38.09], [0.47, 0.02, 37.85], [0.44, 13.86, 37.38], [3.74, 10.96, 37.38], [2.99, 14.88, 36.59], [1.92, 13.3, 36.59], [4.67, 15.09, 36.44], [2.29, 11.5, 36.45], [3.78, 10.94, 35.65], [0.47, 13.84, 35.65], [2.02, 14.43, 35.19], [0.57, 15.48, 34.94], [4.7, 12.4, 34.61], [2.96, 13.7, 33.59], [1.92, 10.62, 33.25], [0.47, 11.66, 33.01], [3.88, 15.16, 32.54], [2.02, 12.25, 32.54], [2.98, 11.0, 31.75], [0.19, 14.6, 31.74], [4.67, 11.21, 31.6], [0.56, 12.79, 31.61], [2.05, 12.23, 30.81], [3.92, 15.14, 30.81], [2.02, 10.55, 30.35], [0.57, 11.6, 30.1], [2.96, 13.7, 29.78], [1.22, 15.0, 28.75], [0.17, 11.92, 28.4], [3.91, 12.96, 28.19], [3.84, 11.28, 27.7], [0.26, 13.59, 27.69], [1.23, 12.36, 26.9], [0.11, 10.69, 26.9], [2.92, 12.52, 26.81], [3.95, 14.08, 26.81], [0.29, 13.63, 25.92], [3.83, 11.23, 25.93], [0.33, 11.8, 25.54], [3.99, 12.89, 25.39], [0.65, 15.45, 24.85], [2.78, 6.07, 43.5], [0.23, 8.01, 42.68], [4.05, 8.98, 42.59], [3.86, 7.31, 42.25], [0.38, 9.73, 42.26], [1.31, 8.46, 41.38], [0.18, 6.77, 41.39], [2.98, 8.61, 41.29], [4.04, 10.21, 41.32], [0.35, 9.67, 40.49], [3.92, 7.34, 40.48], [0.29, 7.96, 40.02], [4.03, 9.0, 39.8], [2.97, 5.94, 39.43], [1.24, 7.23, 38.43], [3.64, 9.32, 38.09], [2.2, 10.37, 37.85], [2.16, 8.69, 37.38], [0.29, 5.79, 37.38], [4.71, 9.71, 36.59], [3.64, 8.13, 36.59], [1.23, 9.92, 36.44], [4.01, 6.32, 36.45], [0.33, 5.76, 35.65], [2.2, 8.67, 35.65], [3.74, 9.26, 35.19], [2.29, 10.3, 34.94], [1.25, 7.23, 34.61], [4.68, 8.52, 33.59], [3.64, 5.44, 33.25], [2.19, 6.49, 33.01], [0.43, 9.98, 32.54], [3.74, 7.08, 32.54], [4.71, 5.83, 31.75], [1.92, 9.42, 31.74], [1.22, 6.04, 31.6], [2.29, 7.62, 31.61], [3.78, 7.06, 30.81], [0.47, 9.96, 30.81], [3.74, 5.38, 30.35], [2.29, 6.43, 30.1], [4.7, 8.51, 29.77], [2.96, 9.82, 28.76], [1.92, 6.76, 28.39], [0.47, 7.75, 28.17], [0.46, 6.04, 27.7], [2.0, 8.42, 27.7], [2.99, 7.18, 26.89], [2.0, 5.57, 26.91], [4.64, 7.24, 26.79], [0.51, 8.93, 26.81], [2.01, 8.49, 25.93], [0.5, 5.93, 25.94], [1.93, 6.79, 25.62], [0.56, 7.65, 25.55], [2.44, 10.19, 24.77]], "relaxed_positions_A": [[0.0, 0.0, 6.92], [2.59, 2.59, 6.9], [2.6, 2.6, 10.56], [5.17, 0.0, 10.57], [0.0, 0.0, 14.23], [2.59, 2.59, 14.23], [2.59, 2.6, 17.83], [0.01, 15.42, 17.93], [-0.0, 0.36, 21.59], [2.59, 2.67, 21.34], [0.0, 5.18, 6.92], [2.59, 7.76, 6.9], [2.6, 7.77, 10.56], [5.17, 5.17, 10.57], [0.0, 5.17, 14.23], [2.59, 7.76, 14.23], [2.59, 7.75, 17.95], [5.18, 5.17, 17.79], [5.17, 5.18, 21.47], [2.59, 7.66, 21.53], [0.0, 10.35, 6.92], [2.59, 12.94, 6.9], [2.6, 12.94, 10.56], [5.17, 10.35, 10.57], [0.0, 10.35, 14.23], [2.59, 12.93, 14.23], [2.59, 12.88, 17.82], [5.18, 10.4, 18.13], [5.23, 10.12, 22.21], [3.14, 13.32, 23.33], [4.51, 0.89, 43.51], [1.96, 2.83, 42.68], [0.61, 3.81, 42.6], [0.41, 2.13, 42.26], [2.11, 4.55, 42.27], [3.04, 3.28, 41.39], [1.91, 1.59, 41.4], [4.71, 3.43, 41.3], [0.6, 5.03, 41.32], [2.08, 4.49, 40.5], [0.48, 2.16, 40.49], [2.02, 2.78, 40.03], [0.59, 3.82, 39.81], [4.7, 0.76, 39.43], [2.97, 2.05, 38.43], [0.2, 4.14, 38.1], [3.93, 5.19, 37.85], [3.89, 3.51, 37.39], [2.02, 0.61, 37.39], [1.27, 4.53, 36.6], [0.2, 2.95, 36.59], [2.96, 4.74, 36.45], [0.57, 1.15, 36.45], [2.06, 0.59, 35.66], [3.93, 3.49, 35.66], [0.3, 4.08, 35.19], [4.02, 5.13, 34.95], [2.98, 2.05, 34.61], [1.24, 3.34, 33.59], [0.2, 0.27, 33.26], [3.92, 1.31, 33.01], [2.16, 4.81, 32.55], [0.3, 1.9, 32.55], [1.27, 0.65, 31.76], [3.65, 4.25, 31.75], [2.95, 0.86, 31.61], [4.02, 2.44, 31.61], [0.34, 1.88, 30.82], [2.2, 4.79, 30.82], [0.3, 0.2, 30.35], [4.02, 1.25, 30.11], [1.28, 3.34, 29.8], [4.72, 4.6, 28.78], [3.61, 1.55, 28.44], [2.26, 2.62, 28.23], [2.13, 0.94, 27.7], [3.79, 3.19, 27.71], [4.69, 1.91, 26.98], [3.55, 0.32, 26.89], [1.2, 2.16, 26.9], [2.42, 3.82, 26.85], [3.85, 3.1, 25.88], [2.11, 1.02, 25.87], [3.95, 1.3, 25.54], [1.93, 2.87, 25.51], [0.14, 4.11, 24.74], [1.06, 11.24, 43.51], [3.68, 13.18, 42.68], [2.33, 14.15, 42.6], [2.14, 12.47, 42.26], [3.83, 14.9, 42.27], [4.76, 13.62, 41.39], [3.64, 11.94, 41.4], [1.26, 13.78, 41.3], [2.32, 15.37, 41.32], [3.8, 14.83, 40.5], [2.2, 12.51, 40.49], [3.75, 13.13, 40.03], [2.32, 14.17, 39.81], [1.26, 11.1, 39.43], [4.69, 12.4, 38.43], [1.92, 14.49, 38.1], [0.48, 0.02, 37.85], [0.44, 13.86, 37.39], [3.75, 10.95, 37.39], [2.99, 14.88, 36.6], [1.93, 13.3, 36.59], [4.68, 15.08, 36.45], [2.3, 11.49, 36.45], [3.79, 10.93, 35.66], [0.48, 13.84, 35.66], [2.02, 14.42, 35.19], [0.57, 15.47, 34.95], [4.7, 12.39, 34.61], [2.97, 13.69, 33.59], [1.92, 10.61, 33.26], [0.48, 11.66, 33.01], [3.89, 15.15, 32.55], [2.02, 12.25, 32.55], [2.99, 11.0, 31.76], [0.2, 14.59, 31.75], [4.68, 11.21, 31.61], [0.57, 12.79, 31.61], [2.06, 12.23, 30.82], [3.92, 15.13, 30.82], [2.02, 10.55, 30.35], [0.57, 11.59, 30.11], [2.96, 13.7, 29.77], [1.22, 15.0, 28.75], [0.16, 11.92, 28.4], [3.9, 12.95, 28.18], [3.85, 11.26, 27.7], [0.25, 13.59, 27.68], [1.21, 12.36, 26.88], [0.14, 10.72, 26.88], [2.9, 12.5, 26.81], [3.93, 14.09, 26.8], [0.26, 13.65, 25.9], [3.83, 11.21, 25.93], [0.24, 11.89, 25.54], [3.93, 12.9, 25.41], [0.64, 15.47, 24.82], [2.78, 6.06, 43.51], [0.24, 8.01, 42.68], [4.06, 8.98, 42.6], [3.86, 7.3, 42.26], [0.38, 9.72, 42.27], [1.32, 8.45, 41.39], [0.19, 6.77, 41.4], [2.98, 8.61, 41.3], [4.05, 10.2, 41.32], [0.35, 9.66, 40.5], [3.93, 7.34, 40.49], [0.3, 7.96, 40.03], [4.04, 8.99, 39.81], [2.98, 5.93, 39.43], [1.24, 7.22, 38.43], [3.65, 9.32, 38.1], [2.2, 10.36, 37.85], [2.17, 8.69, 37.39], [0.3, 5.78, 37.39], [4.72, 9.7, 36.6], [3.65, 8.12, 36.59], [1.23, 9.91, 36.45], [4.02, 6.32, 36.45], [0.34, 5.76, 35.66], [2.2, 8.66, 35.66], [3.75, 9.25, 35.19], [2.3, 10.3, 34.95], [1.25, 7.22, 34.61], [4.69, 8.52, 33.59], [3.65, 5.44, 33.26], [2.2, 6.49, 33.01], [0.44, 9.98, 32.55], [3.75, 7.08, 32.55], [4.71, 5.83, 31.76], [1.92, 9.42, 31.75], [1.23, 6.03, 31.61], [2.29, 7.61, 31.61], [3.78, 7.05, 30.82], [0.48, 9.96, 30.82], [3.75, 5.37, 30.35], [2.3, 6.42, 30.11], [4.71, 8.51, 29.77], [2.97, 9.82, 28.76], [1.93, 6.75, 28.4], [0.48, 7.76, 28.17], [0.46, 6.03, 27.7], [2.02, 8.41, 27.7], [3.0, 7.15, 26.91], [2.0, 5.56, 26.94], [4.66, 7.24, 26.79], [0.56, 8.95, 26.8], [2.06, 8.44, 25.92], [0.51, 5.94, 25.91], [1.94, 6.76, 25.64], [0.57, 7.66, 25.55], [2.68, 10.01, 24.71]], "largest_force_eV_per_A": 0.068}, "notes_on_the_results": {"warnings": ["Alone, the slab of B₆As has states deep in its gap, as a face that isn't fully reconstructed does. Its bare levels, the dipole and the work may therefore be far from a real surface's, and so may the line-up where the crystals hardly bond.", "The joined cell has next to no gap in r²SCAN, so the offsets depend on how the states there are filled.", "The joined cell has rearranged, moving an atom of I in RbI by 1.9 Å, and another search could end elsewhere."]}, "run_times": ["structure search with the learned potential PET-MAD and D3 (198 atoms): 619 s on 16 vCPUs (AMD EPYC).", "r²SCAN+rVV10 potentials and edges of a bulk crystal in our DFT code, 2 runs (2 to 14 atoms): 3 to 6 s each on 16 vCPUs (AMD EPYC).", "HSE06 band edges of a bulk crystal in our DFT code, 2 runs (2 to 14 atoms): 5 to 7 s each on 16 vCPUs (AMD EPYC).", "r²SCAN+rVV10 relaxation of a slab in our DFT code, 3 runs (30 to 198 atoms): 37 to 601 s each on 16 vCPUs (Intel Xeon).", "r²SCAN+rVV10 single point of a slab in our DFT code, 3 runs (30 to 198 atoms): 26 to 281 s each on 16 vCPUs (Intel Xeon)."]}